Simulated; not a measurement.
{"formula": "Ac2GeMoO8", "space_group": "I-4", "property": "Bader charges", "method": {"name": "r²SCAN, with Bader's analysis of the density", "program": "our DFT code", "known_error": "In our tests on over 100 crystals, our DFT code's and VASP's mean charges of an element differed by 0.01 e in the median, and by about 0.3 e at most, in perchlorates, where our DFT code's match a calculation with all the electrons."}, "notes": ["Sites are numbered by element in the order of the structure's list, and are given only where an element's atoms differ by 0.05 e or more.", "A Bader charge is not an oxidation state: in a salt it's usually smaller, and in an alloy it also counts how the atoms share the space.", "Our own script averages the atoms' charges, and gives any maximum of the density on a bond between two like atoms of a non-metal or metalloid to those atoms.", "The values leave out spin–orbit coupling.", "The remaining notes are on the crystal's structure and ground state.", "The gap in r²SCAN is typically 20 to 30% too narrow, by our tests."], "structure": {"cell": {"a": 5.393, "c": 12.134}, "sites": [["Ac", "2a", 0, 0, 0], ["Ac", "2c", 0, 0.5, 0.25], ["Ge", "2b", 0, 0, 0.5], ["Mo", "2d", 0, 0.5, 0.75], ["O", "8g", 0.1289, 0.2527, 0.8269], ["O", "8g", 0.1409, 0.7646, 0.4181]], "relaxed_in": "r²SCAN", "starting_structure": "a guess, made by putting other elements into another crystal's structure, and relaxing or resizing it with learned potentials"}, "values": {"mean_charges_e": {"Ac": 2.38, "Ge": 2.42, "Mo": 2.78, "O": -1.25}, "charges_of_unlike_sites_e": {"O1": -1.12, "O2": -1.38}, "mean_basin_volumes_Å3": {"Ac": 20.7, "Ge": 7.8, "Mo": 9.9, "O": 14.7}}, "ground_state": {"method": "r²SCAN", "program": "our DFT code", "energy_above_hull_meV_per_atom": 0, "magnetic_order": "none"}, "run_times": {"this_property": ["Our DFT code, r²SCAN single point with Bader charges (12 atoms, 200 k-points): 26 s on 4 vCPUs (Intel Xeon)."]}}